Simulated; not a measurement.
{"formula": "BeSnN2", "space_group": "Pna2_1", "property": "Raman spectrum", "method": {"name": "harmonic modes at Γ, from force constants, Born charges and Raman tensors by perturbation theory in r²SCAN, with Placzek's formula for a powder's areas at 532 nm and 300 K, off resonance", "program": "The DFT code, with our own scripts for the modes, their symmetries and their areas", "known_error": "In our tests on 40 insulators, half of 110 measured Raman lines were met within 1.4%, and nine in ten within 7%; the line of largest area was the one that is measured strongest in 8 of 10 crystals (whose spectra we took from memory), and no efficiency was set against a measured one."}, "notes": ["Strongest means of largest area. Widths aren't calculated, and a narrow line may stand taller.", "Only a few kinds of bond are examined in naming a mode's motion, so it may also stretch others.", "The values leave out spin–orbit coupling.", "The remaining notes are on the crystal's structure and ground state.", "The gap in r²SCAN is typically 20 to 30% too narrow, by our tests."], "caution": "Some of these results are doubtful; see the notes after them.", "values": {"lines_allowed_by_symmetry": 45, "strongest_line_cm-1": 590, "strongest_line_percent_of_area": 50, "strongest_line_efficiency_1e-9_per_cm_per_sr": 1800, "total_efficiency_1e-9_per_cm_per_sr": 3600, "lines": [{"frequency_cm-1": 118, "symmetry": "A1", "area_percent_of_strongest": 2, "kinetic_energy_and_motion": "Sn 92%"}, {"frequency_cm-1": 132, "symmetry": "A2", "area_percent_of_strongest": "<1", "kinetic_energy_and_motion": "Sn 94%"}, {"frequency_cm-1": 134, "symmetry": "B1", "area_percent_of_strongest": "<1", "kinetic_energy_and_motion": "Sn 86%"}, {"frequency_cm-1": 138, "symmetry": "A2", "area_percent_of_strongest": "<1", "kinetic_energy_and_motion": "Sn 88%"}, {"frequency_cm-1": 176, "symmetry": "A1", "area_percent_of_strongest": "<1", "kinetic_energy_and_motion": "Sn 92%"}, {"frequency_cm-1": 194, "symmetry": "B1", "area_percent_of_strongest": "<1", "kinetic_energy_and_motion": "Sn 90%"}, {"frequency_cm-1": 198, "symmetry": "B2", "area_percent_of_strongest": "<1", "kinetic_energy_and_motion": "Sn 93%"}, {"frequency_cm-1": 204, "symmetry": "B2", "area_percent_of_strongest": "<1", "kinetic_energy_and_motion": "Sn 93%"}, {"frequency_cm-1": 227, "symmetry": "A2", "area_percent_of_strongest": "<1", "kinetic_energy_and_motion": "Sn 92%"}, {"frequency_cm-1": 358, "symmetry": "B1", "area_percent_of_strongest": "<1", "kinetic_energy_and_motion": "N 54%, Be 27%, Sn 20%"}, {"frequency_cm-1": 361, "symmetry": "A1", "area_percent_of_strongest": "<1", "kinetic_energy_and_motion": "N 55%, Be 24%, Sn 21%"}, {"frequency_cm-1": 382, "symmetry": "A1", "area_percent_of_strongest": 3, "kinetic_energy_and_motion": "N 74%, Be 23%"}, {"frequency_cm-1": 393, "symmetry": "B2", "area_percent_of_strongest": "<1", "kinetic_energy_and_motion": "N 60%, Sn 22%, Be 18%"}, {"frequency_cm-1": 403, "symmetry": "A2", "area_percent_of_strongest": "<1", "kinetic_energy_and_motion": "N 66%, Be 32%"}, {"frequency_cm-1": 432, "symmetry": "A2", "area_percent_of_strongest": "<1", "kinetic_energy_and_motion": "N 71%, Be 23%"}, {"frequency_cm-1": 446, "symmetry": "B1", "area_percent_of_strongest": "<1", "kinetic_energy_and_motion": "N 68%, Be 25%"}, {"frequency_cm-1": 493, "symmetry": "B2", "area_percent_of_strongest": "<1", "kinetic_energy_and_motion": "Be 71%, N 27%; stretches Be–N"}, {"frequency_cm-1": 534, "symmetry": "B1", "area_percent_of_strongest": 2, "kinetic_energy_and_motion": "Be 51%, N 47%; stretches Be–N"}, {"frequency_cm-1": 535, "symmetry": "A1", "area_percent_of_strongest": 10, "kinetic_energy_and_motion": "Be 74%, N 26%; stretches Be–N"}, {"frequency_cm-1": 545, "symmetry": "A2", "area_percent_of_strongest": 2, "kinetic_energy_and_motion": "N 81%, Be 16%; stretches Be–N"}, {"frequency_cm-1": 545, "symmetry": "B2", "area_percent_of_strongest": "<1", "kinetic_energy_and_motion": "N 85%"}, {"frequency_cm-1": 556, "symmetry": "B1", "area_percent_of_strongest": 1, "kinetic_energy_and_motion": "N 65%, Be 26%"}, {"frequency_cm-1": 560, "symmetry": "A1", "area_percent_of_strongest": 8, "kinetic_energy_and_motion": "N 88%"}, {"frequency_cm-1": 569, "symmetry": "A2", "area_percent_of_strongest": 3, "kinetic_energy_and_motion": "Be 51%, N 47%"}, {"frequency_cm-1": 579, "symmetry": "B1", "area_percent_of_strongest": "<1", "kinetic_energy_and_motion": "N 80%"}, {"frequency_cm-1": 586, "symmetry": "B2", "area_percent_of_strongest": "<1", "kinetic_energy_and_motion": "Be 74%, N 26%; stretches Be–N"}, {"frequency_cm-1": 590, "symmetry": "A1", "area_percent_of_strongest": 100, "kinetic_energy_and_motion": "N 74%, Be 25%"}, {"frequency_cm-1": 600, "symmetry": "A2", "area_percent_of_strongest": "<1", "kinetic_energy_and_motion": "N 74%, Be 21%"}, {"frequency_cm-1": 606, "symmetry": "A2", "area_percent_of_strongest": 2, "kinetic_energy_and_motion": "N 56%, Be 42%; stretches Be–N"}, {"frequency_cm-1": 611, "symmetry": "A1", "area_percent_of_strongest": 16, "kinetic_energy_and_motion": "Be 64%, N 35%; stretches Be–N"}, {"frequency_cm-1": 612, "symmetry": "B2", "area_percent_of_strongest": 6, "kinetic_energy_and_motion": "N 84%"}, {"frequency_cm-1": 623, "symmetry": "B1", "area_percent_of_strongest": "<1", "kinetic_energy_and_motion": "Be 58%, N 41%; stretches Be–N"}, {"frequency_cm-1": 627, "symmetry": "A1", "area_percent_of_strongest": 2, "kinetic_energy_and_motion": "N 84%"}, {"frequency_cm-1": 627, "symmetry": "B2", "area_percent_of_strongest": 2, "kinetic_energy_and_motion": "N 80%, Be 18%"}, {"frequency_cm-1": 641, "symmetry": "B2", "area_percent_of_strongest": 1, "kinetic_energy_and_motion": "N 93%"}, {"frequency_cm-1": 648, "symmetry": "A2", "area_percent_of_strongest": "<1", "kinetic_energy_and_motion": "Be 69%, N 31%; stretches Be–N"}, {"frequency_cm-1": 649, "symmetry": "A1", "area_percent_of_strongest": 15, "kinetic_energy_and_motion": "N 82%, Be 15%"}, {"frequency_cm-1": 660, "symmetry": "A1", "area_percent_of_strongest": 6, "kinetic_energy_and_motion": "N 49%, Be 49%; stretches Be–N"}, {"frequency_cm-1": 672, "symmetry": "B1", "area_percent_of_strongest": 4, "kinetic_energy_and_motion": "N 86%"}, {"frequency_cm-1": 681, "symmetry": "A2", "area_percent_of_strongest": 3, "kinetic_energy_and_motion": "N 87%"}, {"frequency_cm-1": 686, "symmetry": "B1", "area_percent_of_strongest": 2, "kinetic_energy_and_motion": "N 76%, Be 23%"}, {"frequency_cm-1": 690, "symmetry": "B2", "area_percent_of_strongest": 3, "kinetic_energy_and_motion": "Be 59%, N 41%; stretches Be–N"}, {"frequency_cm-1": 713, "symmetry": "A2", "area_percent_of_strongest": 3, "kinetic_energy_and_motion": "N 66%, Be 32%"}, {"frequency_cm-1": 727, "symmetry": "B2", "area_percent_of_strongest": "<1", "kinetic_energy_and_motion": "N 75%, Be 24%"}, {"frequency_cm-1": 747, "symmetry": "B1", "area_percent_of_strongest": "<1", "kinetic_energy_and_motion": "Be 51%, N 48%; stretches Be–N"}], "optical_modes_by_where_symmetry_allows_them": {"Raman": "12A2", "Raman and infrared": "11A1 + 11B1 + 11B2"}, "mean_electronic_permittivity": 6.05}, "structure": {"cell": {"a": 5.502, "b": 6.236, "c": 5.101}, "sites": [["Be", "4a", 0.0747, 0.1244, 0], ["Sn", "4a", 0.1036, 0.6223, 0.0032], ["N", "4a", 0.0527, 0.1014, 0.6532], ["N", "4a", 0.1032, 0.6472, 0.5959]], "relaxed_in": "r²SCAN", "starting_structure": "a guess, made by putting other elements into another crystal's structure, and relaxing or resizing it with learned potentials"}, "ground_state": {"method": "r²SCAN", "program": "dft", "energy_above_hull_meV_per_atom": 57, "magnetic_order": "none"}, "notes_on_the_results": {"notes": ["In the vibration at 590 cm⁻¹, with the largest move of an atom taken as 0.1 Å, the first-order changes of length include −0.03 to +0.13 Å for Be–N (1.76 to 1.84 Å long, and changing most at 1.80) and −0.07 to −0.05 Å for Sn–N (2.04 to 2.08 Å long, and changing most at 2.07).", "For the three strongest lines, the sites with at least 15% of the kinetic energy are: N1 (40%), N2 (34%) and Be (25%) in the A1 line at 590 cm⁻¹; Be (64%) and N1 (33%) in the A1 line at 611 cm⁻¹; N2 (48%), N1 (34%) and Be (15%) in the A1 line at 649 cm⁻¹. An element's sites are numbered in the structure's order.", "With a least direct gap of only 1.80 eV in r²SCAN, the Raman strengths are rough, and in our test a gap of 1.2 eV gave ZnO the wrong strongest line. They grow fast as a gap narrows, so any error in the gap shows in them, and a laser of 2.33 eV that is near the real gap, or above it, gives other strengths, by resonance.", "Polar modes are given at their transverse frequencies, with only the Raman area that is scattered within about 15 cm⁻¹ of those. Their longitudinal and oblique waves scatter at other frequencies, up to 831 cm⁻¹, and are left out of the lines, the total and the shares.", "A separate calculation of its harmonic spectrum, by frozen waves, found no imaginary mode at its own wavevectors."]}, "run_times": {"this_property": ["r²SCAN DFPT Γ-point phonons, permittivity and Born charges with their ground state (16 atoms, 96 k-points, further k-points of its own for the field's response): 50 s on 16 vCPUs (AMD EPYC).", "r²SCAN DFPT Raman tensors and χ⁽²⁾ with their ground state (16 atoms, 80 k-points, 294-point k-mesh for the density and further k-points of its own for the field's response): 2.5 min on 16 vCPUs (AMD EPYC).", "Together these used 54 vCPU-minutes."]}}